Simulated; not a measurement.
{"property": "nucleation of a metal on a surface: a small cluster, flat against heaped", "metal": "Al", "atoms": 2, "substrate": "bare InP(110)", "series": ["Al clusters on bare InP(110), by the number of atoms", "Clusters of 2 atoms on bare InP(110), by the metal", "Clusters of 2 Al atoms, by the substrate"], "slab": "The slab was cut from the bulk crystal, with 5 atomic layers and a bare, relaxed back. The lowest 2 are held. Its cell has 60 atoms.", "method": "Plane-wave PAW DFT, with a dipole correction, a 2×2 k-mesh shifted off Γ and 0.03 eV of Gaussian smearing, from which the energies are extrapolated to none. r²SCAN+rVV10 (cutoff 450 eV) chose the structures. PBEsol (420 eV) and rev-vdW-DF2 (420 eV) relaxed those again wherever they give a value, with no wider search. All are on r²SCAN+rVV10's lattice. HSE06+D3(BJ) (420 eV) gives single points on r²SCAN+rVV10's structures. In the DFT code each final energy had a search for lower electronic states with collinear spins, which doesn't try every magnetic order. There is no spin–orbit, zero-point or thermal term, and no vibrations were calculated. The free atom is in each method's lowest state, which needn't be the real atom's.", "search": "The learned potentials PET-MAD-S v1.6.0 and PET-OMat-S v1.0.0 (with D3) and a third one relaxed 350 random, grown and altered starts, and any that split or came within 4.3 Å of its periodic image was dropped. r²SCAN+rVV10 at 450 eV on a 1×1 k-mesh shifted off Γ began to relax 9 of their low structures, and went on with 5, of which 2 had the full settings. A potential also chose some of the relaxations' steps, but every structure here ends on DFT's own forces (at most 0.06 eV/Å, or 0.08 in the other relaxed methods).", "definitions": "A cluster is heaped if an atom sits on top of others, or stands over 1.2 Å above one and clearly further from the slab, so an upright one counts. Any other is called flat, and can be tilted, puckered or even three-dimensional. Either may be a saddle. One under which a bond of the slab has parted counts apart, as reacted. Reactions, alloying and defects weren't searched for. But for their difference, the energies are of the lower of flat and heaped, and a positive binding is a gain.", "known_errors": "This method missed our own marks against measurements. In r²SCAN+rVV10, dimers' binding on metals had a median error of 47% (0.09 eV; always guessing the measured median gives 34%), too strong in 6 of 14, with the right sign in 10 of 11 changes over 0.1 eV. Lone atoms' binding, nearly all on metals, had a median error of 26% (0.53 eV; always guessing the measured median gives 15%), too strong in 21 of 26, with the right sign in 48 of 62 changes over 0.1 eV. Whether the flat cluster of six is the lower gave the observed wetting in 50 of 59 pairs, and wrongly said 'wets' in 9 and 'does not wet' in 0, while guessing that metals alone are wetted gets 50. No nitride, silica or passivated face was among these. A search of twice the effort from another seed, on 25 random pairs of this sort, ended over 0.1 eV lower for 8 of 129 structures and as much higher for 1 (by at most 1.2 eV, or 11% of that one's binding against free atoms). It found 6 forms that the first hadn't, and missed 3. With a denser mesh (and a metal one layer thicker) or a wider sheet, the binding per atom of 12 clusters of four against free atoms moved by at most 0.09 eV (2%). Heaped less flat moved by at most 0.11 eV (10% of its mean size), but for one case whose new search missed the lowest heap, by 2.0 eV.", "doubts": ["Some of these results are doubtful; see the notes after them."], "note": "Its flat form's atoms differ in height by 1.4 Å, so that form isn't a level layer.", "energies_eV": {"binding per atom, against lone adatoms": {"r²SCAN+rVV10": 0.12, "PBEsol": 0.13, "rev-vdW-DF2": 0.1, "HSE06+D3(BJ)": 0.17}, "binding of the last atom, against a lone adatom": {"r²SCAN+rVV10": 0.24, "PBEsol": 0.26, "rev-vdW-DF2": 0.2, "HSE06+D3(BJ)": 0.33}, "energy per atom over the bulk metal": {"r²SCAN+rVV10": 1.04, "PBEsol": 0.99, "rev-vdW-DF2": 0.8}, "binding per atom, against free atoms": {"r²SCAN+rVV10": 2.7, "PBEsol": 2.82, "rev-vdW-DF2": 2.55, "HSE06+D3(BJ)": 2.7}}, "agreement_on_the_sign": {"binding per atom, against lone adatoms": "all 4 methods agree"}, "forms_not_found": {"heaped": "The potentials' search gave no heaped structure, so DFT tried none."}, "reacted_over_the_lowest_intact_in_r²SCAN+rVV10_eV": 0.0, "structures_in_r²SCAN+rVV10": {"surface_cell_ang": [[12.49, 0.0], [0.0, 11.77]], "flat": {"shape": "a line", "raised_atoms": 0, "distances_between_neighbours_ang": [2.66], "each_atom's_nearest_in_the_slab_ang": ["P 2.44", "P 2.48"], "heights_over_the_clean_slab's_highest_atom_but_H_ang": [0.6, 2.01], "largest_move_of_a_slab_atom_but_H_ang": 0.55, "bader_charge_e": 1.26, "atoms'_Hirshfeld_moments_muB": [0.0, 0.0], "moment_of_the_cell_muB": 0.0, "highest_filled_and_lowest_empty_level_on_the_mesh_from_the_vacuum_eV": [-5.04, -3.65], "binding_within_the_cluster_lifted_off_and_frozen_eV": 1.63, "binding_of_that_frozen_cluster_to_the_slab_eV": 3.77, "distance_to_its_periodic_image_ang": 9.6, "atoms_from_its_middle_ang": ["Al 0.00 -1.13 -0.71", "Al 0.00 1.13 0.71"], "nearest_slab_atoms_ang": ["P 0.00 -3.44 -1.48", "P 0.00 2.56 -1.32", "In 1.99 0.83 -1.54", "In -1.99 0.83 -1.54", "In 0.00 -2.13 -3.80"]}, "reacted": {"shape": "a line", "distances_between_neighbours_ang": [2.52], "each_atom's_nearest_in_the_slab_ang": ["P 2.39, In 2.72", "P 2.37, P 2.38, In 2.55"], "heights_over_the_clean_slab's_highest_atom_but_H_ang": [0.55, -0.34], "slab_bonds_parted": {"In–P": 1}, "largest_move_of_a_slab_atom_but_H_ang": 1.61, "atoms'_Hirshfeld_moments_muB": [0.0, 0.0], "moment_of_the_cell_muB": 0.0, "highest_filled_and_lowest_empty_level_on_the_mesh_from_the_vacuum_eV": [-4.68, -3.53], "distance_to_its_periodic_image_ang": 10.5, "atoms_from_its_middle_ang": ["Al -0.92 -0.74 0.44", "Al 0.92 0.74 -0.44"], "nearest_slab_atoms_ang": ["P 1.82 -0.05 -2.49", "P -0.02 2.91 -0.17", "P -0.43 -2.95 -0.31", "In 2.93 2.04 0.45", "In -2.27 1.55 -0.12", "P -2.27 0.03 -2.35", "In -0.26 -1.54 -2.59"]}}, "states_in_HSE06+D3(BJ)": {"flat": {"moment_of_the_cell_muB": 0.0, "highest_filled_and_lowest_empty_level_on_the_mesh_from_the_vacuum_eV": [-5.18, -3.46]}, "clean slab": {"band_edges_from_the_vacuum_on_a_2x2_mesh_through_Gamma_eV": [-5.6, -3.9]}}, "lone_adatom": {"binding_against_the_free_atom_eV": {"r²SCAN+rVV10": 2.58, "PBEsol": 2.69, "rev-vdW-DF2": 2.45, "HSE06+D3(BJ)": 2.53}, "in_r²SCAN+rVV10": {"each_atom's_nearest_in_the_slab_ang": ["P 2.44, P 2.52, In 2.73"], "heights_over_the_clean_slab's_highest_atom_but_H_ang": [0.36], "largest_move_of_a_slab_atom_but_H_ang": 0.63, "bader_charge_e": 1.26, "atoms'_Hirshfeld_moments_muB": [0.0], "moment_of_the_cell_muB": 1.0, "highest_filled_and_lowest_empty_level_on_the_mesh_from_the_vacuum_eV": [-4.67, -3.94]}}, "free_atom's_unpaired_electrons": {"r²SCAN+rVV10": 1.0, "PBEsol": 1.0, "rev-vdW-DF2": 1.0, "HSE06+D3(BJ)": 1.0}, "bulk_metal_cohesive_energy_eV": {"r²SCAN+rVV10": 3.74, "PBEsol": 3.81, "rev-vdW-DF2": 3.35}, "clean_slab_in_r²SCAN+rVV10": {"band_edges_from_the_vacuum_on_a_2x2_mesh_through_Gamma_eV": [-5.41, -4.07]}, "notes_on_the_results": {"doubts": ["Under the lone adatom, a slab atom over 4.5 Å away moved by 0.6 Å, so its energy may include a change of the surface itself.", "The lone adatom is only metastable. A separate search found one that stretches or opens a bond of the surface, and is more strongly bound by 0.93 eV in r²SCAN+rVV10 (26% of its binding)."]}, "run_times": ["relaxations with a learned potential, and not DFT, 5 runs (61 to 62 atoms): 1 to 11 s each on one shared H100.", "search for a cluster's structures on the learned potential PET-MAD-S v1.6.0, 2 runs (61 to 62 atoms): 177 to 178 s each on 8 vCPUs (AMD EPYC, Intel Xeon).", "search for a cluster's structures on the learned potential PET-OMat-S v1.0.0, 2 runs (61 to 62 atoms): 87 to 149 s each on 8 vCPUs (Intel Xeon).", "r²SCAN+rVV10 points of a first look at a cluster, in the DFT code, 12 runs (61 to 62 atoms): 65 to 225 s each on 8 vCPUs (AMD EPYC, AMD EPYC 9755, Intel Xeon).", "r²SCAN+rVV10 points of a first look at a cluster (first steps chosen on PET-MAD-S v1.6.0, corrected to them), in the DFT code, 3 runs (61 to 62 atoms): 109 to 225 s each on 8 vCPUs (AMD EPYC, AMD EPYC 9755).", "r²SCAN+rVV10 points of a first look at a cluster (first steps chosen on PET-OMat-S v1.0.0, corrected to them), in the DFT code, 2 runs (61 to 62 atoms): 178 to 202 s each on 8 vCPUs (AMD EPYC 9755).", "r²SCAN+rVV10 points that relax a cluster, in the DFT code, 4 runs (61 to 62 atoms): 37 to 351 s each on 8 vCPUs (AMD EPYC, AMD EPYC 9755, Intel Xeon).", "r²SCAN+rVV10 points that relax a cluster (first steps chosen on PET-OMat-S v1.0.0, corrected to them), in the DFT code (62 atoms): 139 s on 8 vCPUs (Intel Xeon).", "r²SCAN+rVV10 points that relax a cluster, with the search for lower states, in the DFT code, 4 runs (61 to 62 atoms): 205 to 566 s each on 16 vCPUs (AMD EPYC, Intel Xeon, Intel Xeon 6975P-C).", "PBEsol points that relax a cluster, with the search for lower states, in the DFT code, 2 runs (61 to 62 atoms): 94 to 216 s each on 16 vCPUs (AMD EPYC, Intel Xeon).", "rev-vdW-DF2 points that relax a cluster, with the search for lower states, in the DFT code, 2 runs (61 to 62 atoms): 81 to 148 s each on 16 vCPUs (AMD EPYC, Intel Xeon).", "HSE06+D3(BJ) single point of a cluster on its slab, with the search for lower states, in the DFT code, 2 runs (61 to 62 atoms): 551 to 978 s each on 32 vCPUs (AMD EPYC, AMD EPYC 9755).", "r²SCAN+rVV10 single points of a cluster lifted off its slab, with the search for lower states, in the DFT code (2 atoms): 226 s on 8 vCPUs (AMD EPYC 9755).", "r²SCAN+rVV10 relaxation of a clean slab (60 atoms): 79 s on 16 vCPUs (AMD EPYC).", "test of whether clusters break a slab's bonds, on the learned potential PET-MAD-S v1.6.0 (64 atoms): 100 s on 4 vCPUs (AMD EPYC).", "test of whether clusters break a slab's bonds, on the learned potential PET-OMat-S v1.0.0 (64 atoms): 52 s on 4 vCPUs (Intel Xeon).", "drawing of a cluster's random starts, 14 runs (61 to 66 atoms): 3 to 4 s each on 4 vCPUs (AMD EPYC, Intel Xeon).", "PBEsol relaxation of a clean slab, 2 runs (60 atoms): 11 to 75 s each on 16 vCPUs (AMD EPYC).", "rev-vdW-DF2 relaxation of a clean slab, 2 runs (60 atoms): 16 to 112 s each on 16 vCPUs (AMD EPYC).", "r²SCAN+rVV10 single point of a clean slab, with the search for lower states, in the DFT code (60 atoms): 84 s on 16 vCPUs (AMD EPYC).", "r²SCAN+rVV10 states of a free atom in the DFT code (1 atoms): 222 s on 8 vCPUs (AMD EPYC).", "r²SCAN+rVV10 relaxation of a bulk metal in the DFT code (1 atoms): 7 s on 8 vCPUs (AMD EPYC).", "r²SCAN+rVV10 single point of a clean slab, for its band edges, in the DFT code (60 atoms): 10 s on one H200.", "PBEsol single point of a clean slab, with the search for lower states, in the DFT code (60 atoms): 40 s on 16 vCPUs (AMD EPYC).", "PBEsol states of a free atom in the DFT code (1 atoms): 65 s on 8 vCPUs (AMD EPYC).", "PBEsol relaxation of a bulk metal in the DFT code (1 atoms): 5 s on 8 vCPUs (AMD EPYC).", "rev-vdW-DF2 single point of a clean slab, with the search for lower states, in the DFT code (60 atoms): 50 s on 16 vCPUs (AMD EPYC).", "rev-vdW-DF2 states of a free atom in the DFT code (1 atoms): 147 s on 8 vCPUs (AMD EPYC).", "rev-vdW-DF2 relaxation of a bulk metal in the DFT code (1 atoms): 6 s on 8 vCPUs (AMD EPYC).", "HSE06+D3(BJ) single point of a clean slab, with the search for lower states, in the DFT code (60 atoms): 35 s on one H200.", "HSE06+D3(BJ) states of a free atom in the DFT code (1 atoms): 56 s on 8 vCPUs (AMD EPYC).", "HSE06+D3(BJ) single point of a clean slab, for its band edges, in the DFT code (60 atoms): 12 s on one H200."]}